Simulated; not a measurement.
{"property": "nucleation of a metal on a surface: a small cluster, flat against heaped", "metal": "Pd", "atoms": 5, "substrate": "Ta(110)", "series": ["Pd clusters on Ta(110), by the number of atoms", "Clusters of 5 atoms on Ta(110), by the metal", "Clusters of 5 Pd atoms, by the substrate"], "slab": "The slab was cut from the bulk crystal, and its lowest 48 atoms are held. Its cell has 96 atoms.", "method": "Plane-wave PAW DFT, with a dipole correction, a 3×3 k-mesh and 0.15 eV of Gaussian smearing, from which the energies are extrapolated to none. r²SCAN+rVV10 (cutoff 450 eV) chose the structures. RPBE (420 eV) and PBEsol (420 eV) relaxed those again wherever they give a value, with no wider search. Each of these has its own lattice constant. In the DFT code each final energy had a search for lower electronic states with collinear spins, which doesn't try every magnetic order. There is no spin–orbit, zero-point or thermal term, and no vibrations were calculated. The free atom is in each method's lowest state, which needn't be the real atom's.", "search": "The learned potentials PET-MAD-S v1.6.0 and PET-OMat-S v1.0.0 (with D3) relaxed 236 random, grown and altered starts, and any that split or came within 4.3 Å of its periodic image was dropped. r²SCAN+rVV10 at 450 eV on a 2×2 k-mesh shifted off Γ began to relax 11 of their low structures, and went on with 4, of which 2 had the full settings. A potential also chose some of the relaxations' steps, but every structure here ends on DFT's own forces (at most 0.06 eV/Å, or 0.08 in the other relaxed methods).", "definitions": "A cluster is heaped if an atom sits on top of others, or stands over 1.2 Å above one and clearly further from the slab, so an upright one counts. Any other is called flat, and can be tilted, puckered or even three-dimensional. Either may be a saddle. One under which a bond of the slab has parted counts apart, as reacted. Reactions, alloying and defects weren't searched for. But for their difference, the energies are of the lower of flat and heaped, and a positive binding is a gain.", "known_errors": "This method missed our own marks against measurements. In r²SCAN+rVV10, dimers' binding on metals had a median error of 47% (0.09 eV; always guessing the measured median gives 34%), too strong in 6 of 14, with the right sign in 10 of 11 changes over 0.1 eV. Lone atoms' binding, nearly all on metals, had a median error of 26% (0.53 eV; always guessing the measured median gives 15%), too strong in 21 of 26, with the right sign in 48 of 62 changes over 0.1 eV. Whether the flat cluster of six is the lower gave the observed wetting in 50 of 59 pairs, and wrongly said 'wets' in 9 and 'does not wet' in 0, while guessing that metals alone are wetted gets 50. No nitride, silica or passivated face was among these. A search of twice the effort from another seed, on 25 random pairs of this sort, ended over 0.1 eV lower for 8 of 129 structures and as much higher for 1 (by at most 1.2 eV, or 11% of that one's binding against free atoms). It found 6 forms that the first hadn't, and missed 3. With a denser mesh (and a metal one layer thicker) or a wider sheet, the binding per atom of 12 clusters of four against free atoms moved by at most 0.09 eV (2%). Heaped less flat moved by at most 0.11 eV (10% of its mean size), but for one case whose new search missed the lowest heap, by 2.0 eV.", "doubts": ["Bulk Pd is magnetic in r²SCAN+rVV10 and RPBE, which the real metal isn't."], "energies_eV": {"heaped less flat, for the whole cluster (positive if flat is lower)": {"r²SCAN+rVV10": 2.64, "RPBE": 2.54, "PBEsol": 2.48}, "binding per atom, against lone adatoms": {"r²SCAN+rVV10": 0.05, "RPBE": -0.01, "PBEsol": 0.08}, "binding of the last atom, against a lone adatom": {"r²SCAN+rVV10": 0.08, "RPBE": 0.01, "PBEsol": 0.12}, "energy per atom over the bulk metal": {"r²SCAN+rVV10": -1.08, "RPBE": -1.27, "PBEsol": -1.01}, "binding per atom, against free atoms": {"r²SCAN+rVV10": 5.52, "RPBE": 4.36, "PBEsol": 5.45}, "binding against two clusters, of 3 and 2 atoms": {"r²SCAN+rVV10": 0.17, "RPBE": 0.07, "PBEsol": 0.2}}, "agreement_on_the_sign": {"heaped less flat, for the whole cluster (positive if flat is lower)": "all 3 methods agree", "binding per atom, against lone adatoms": "too close to tell, as a value is within 0.04 eV of zero"}, "structures_in_r²SCAN+rVV10": {"surface_cell_ang": [[11.41, -8.07], [7.61, 10.76]], "flat": {"shape": "a line", "raised_atoms": 0, "distances_between_neighbours_ang": [2.83, 2.83, 2.87, 2.87], "each_atom's_nearest_in_the_slab_ang": ["Ta 2.57, Ta 2.58, Ta 2.94", "Ta 2.59, Ta 2.60, Ta 2.96", "Ta 2.59, Ta 2.59, Ta 2.98", "Ta 2.59, Ta 2.60, Ta 2.96", "Ta 2.57, Ta 2.58, Ta 2.93"], "heights_over_the_clean_slab's_highest_atom_but_H_ang": [1.94, 1.97, 1.98, 1.97, 1.94], "largest_move_of_a_slab_atom_but_H_ang": 0.13, "bader_charge_e": -3.54, "atoms'_Hirshfeld_moments_muB": [0.0, 0.0, 0.0, 0.0, 0.0], "moment_of_the_cell_muB": 0.0, "work_function_eV": 4.54, "binding_within_the_cluster_lifted_off_and_frozen_eV": 4.14, "binding_of_that_frozen_cluster_to_the_slab_eV": 23.44, "distance_to_its_periodic_image_ang": 8.0, "atoms_from_its_middle_ang": ["Pd -1.85 5.39 -0.02", "Pd -0.94 2.67 0.01", "Pd 0.00 0.00 0.02", "Pd 0.94 -2.67 0.01", "Pd 1.85 -5.39 -0.02"], "nearest_slab_atoms_ang": ["Ta -0.91 6.80 -1.95", "Ta 0.91 -6.81 -1.95", "Ta 2.87 -3.95 -1.90", "Ta -2.87 3.94 -1.90", "Ta 1.93 -1.24 -1.90", "Ta -1.92 1.23 -1.90", "Ta 0.97 1.45 -1.90", "Ta -0.97 -1.46 -1.89", "Ta 0.02 4.13 -1.91", "Ta -0.01 -4.14 -1.91", "Ta -3.75 6.67 -1.89", "Ta 3.76 -6.68 -1.89"]}, "heaped": {"shape": "three-dimensional", "raised_atoms": 1, "distances_between_neighbours_ang": [2.62, 2.62, 2.76, 2.77, 2.87, 2.87, 2.88, 2.88], "each_atom's_nearest_in_the_slab_ang": ["Ta 2.52, Ta 2.61", "Ta 2.58, Ta 2.58, Ta 2.88", "Ta 2.52, Ta 2.61", "Ta 2.58, Ta 2.58, Ta 2.88", "Ta 3.62"], "heights_over_the_clean_slab's_highest_atom_but_H_ang": [1.9, 2.0, 1.9, 1.99, 3.71], "largest_move_of_a_slab_atom_but_H_ang": 0.2, "bader_charge_e": -2.78, "atoms'_Hirshfeld_moments_muB": [0.0, 0.0, 0.0, 0.0, 0.0], "moment_of_the_cell_muB": 0.0, "work_function_eV": 4.67, "binding_within_the_cluster_lifted_off_and_frozen_eV": 9.06, "binding_of_that_frozen_cluster_to_the_slab_eV": 15.89, "distance_to_its_periodic_image_ang": 9.4, "atoms_from_its_middle_ang": ["Pd -1.09 -1.55 -0.40", "Pd 1.77 -1.25 -0.30", "Pd 1.09 1.54 -0.40", "Pd -1.77 1.25 -0.31", "Pd -0.01 0.00 1.41"], "nearest_slab_atoms_ang": ["Ta 2.01 2.85 -2.35", "Ta -2.02 -2.85 -2.35", "Ta 2.89 0.07 -2.22", "Ta -2.89 -0.07 -2.22", "Ta 0.90 -2.74 -2.22", "Ta -0.90 2.75 -2.22", "Ta 0.00 0.00 -2.21", "Ta 3.77 -2.66 -2.20", "Ta -3.77 2.67 -2.20"]}}, "lone_adatom": {"binding_against_the_free_atom_eV": {"r²SCAN+rVV10": 5.46, "RPBE": 4.37, "PBEsol": 5.37}, "in_r²SCAN+rVV10": {"each_atom's_nearest_in_the_slab_ang": ["Ta 2.56, Ta 2.56, Ta 2.93, Ta 2.94"], "heights_over_the_clean_slab's_highest_atom_but_H_ang": [1.9], "largest_move_of_a_slab_atom_but_H_ang": 0.08, "bader_charge_e": -0.8, "atoms'_Hirshfeld_moments_muB": [0.0], "moment_of_the_cell_muB": 0.0, "work_function_eV": 4.85}}, "free_atom's_unpaired_electrons": {"r²SCAN+rVV10": 0.0, "RPBE": 0.0, "PBEsol": 0.0}, "bulk_metal_cohesive_energy_eV": {"r²SCAN+rVV10": 4.44, "RPBE": 3.09, "PBEsol": 4.44}, "clean_slab_in_r²SCAN+rVV10": {"work_function_eV": 4.99}, "other_runs": "Those of the lone adatom, the clean slab and the other references are in this pair's record of two atoms, and each smaller cluster's in its own.", "run_times": ["search for a cluster's structures on the learned potential PET-MAD-S v1.6.0 (101 atoms): 490 s on 8 vCPUs (AMD EPYC).", "search for a cluster's structures on the learned potential PET-OMat-S v1.0.0 (101 atoms): 388 s on 8 vCPUs (AMD EPYC).", "r²SCAN+rVV10 points of a first look at a cluster (first steps chosen on PET-MAD-S v1.6.0, corrected to them), in the DFT code, 5 runs (101 atoms): 388 to 1,018 s each on 8 vCPUs (AMD EPYC, AMD EPYC 9755, Intel Xeon).", "r²SCAN+rVV10 points of a first look at a cluster (first steps chosen on PET-OMat-S v1.0.0, corrected to them), in the DFT code, 6 runs (101 atoms): 447 to 861 s each on 8 vCPUs (AMD EPYC, AMD EPYC 9755, Intel Xeon).", "r²SCAN+rVV10 points that relax a cluster (first steps chosen on PET-MAD-S v1.6.0, corrected to them), in the DFT code, 2 runs (101 atoms): 502 to 601 s each on 8 vCPUs (AMD EPYC).", "r²SCAN+rVV10 points that relax a cluster, with the search for lower states (first steps chosen on PET-MAD-S v1.6.0, corrected to them), in the DFT code (101 atoms): 1,751 s on 32 vCPUs (Intel Xeon).", "r²SCAN+rVV10 points that relax a cluster, with the search for lower states (first steps chosen on PET-OMat-S v1.0.0, corrected to them), in the DFT code (101 atoms): 2,449 s on 32 vCPUs (Intel Xeon).", "RPBE points that relax a cluster, with the search for lower states (first steps chosen on PET-MAD-S v1.6.0, corrected to them), in the DFT code (101 atoms): 984 s on 32 vCPUs (AMD EPYC 9755).", "PBEsol points that relax a cluster, with the search for lower states (first steps chosen on PET-MAD-S v1.6.0, corrected to them), in the DFT code (101 atoms): 432 s on 32 vCPUs (AMD EPYC).", "r²SCAN+rVV10 single points of a cluster lifted off its slab, with the search for lower states, in the DFT code, 2 runs (5 atoms): 109 to 429 s each on 8 vCPUs (AMD EPYC 9755).", "RPBE points that relax a cluster, with the search for lower states (first steps chosen on PET-OMat-S v1.0.0, corrected to them), in the DFT code (101 atoms): 1,406 s on 32 vCPUs (AMD EPYC 9755).", "PBEsol points that relax a cluster, with the search for lower states (first steps chosen on PET-OMat-S v1.0.0, corrected to them), in the DFT code (101 atoms): 666 s on 32 vCPUs (Intel Xeon)."]}